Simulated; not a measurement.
{"material": "R-3m RbErS₂(10-14) on R3m BaTiO₃(11-20)", "family": "junctions of semiconductors and insulators", "design": {"substrate": "BaTiO3 R3m", "film": "RbErS2", "fit": 1}, "method": "One abrupt interface between two stoichiometric slabs in vacuum, at 0 K, with the film strained to the substrate. Indices are on the axes of each space group's standard setting. Each crystal was relaxed beforehand in r²SCAN+rVV10 in VASP. The learned potential PET-MAD ranked its faces and endings, and with D3 chose the arrangement, and but for magnetic metals and some other magnets set the film's thinning and inner displacements and each slab's far face, which DFT holds as they are. r²SCAN+rVV10 in our DFT code (PAW, 480 eV, dipole correction) relaxed up to 6 Å on each side of the interface, and the same atoms of each slab alone, for up to three pairs of endings. The values are those of the pair with the highest work of separation less the cost of its two cuts, which is the potential's less what the bare slabs gain in DFT. Band edges are those of the unstrained bulk crystals in HSE06, plus any spin–orbit shift from r²SCAN in VASP, lined up by the atoms' potentials in each slab's middle, and followed to the interface along any field there.", "check_against_measurements": {"summary": "The valence offsets were compared with published measurements on 103 pairs, whatever face was measured, and the conduction offsets on 40, many of them derived from measured gaps. They were 0.91 and 0.93 eV off (root mean square). Half of the valence offsets were within 0.38 eV, but 19 missed by over 1 eV, and the worst by 3.9 eV. Sorted afterwards, those with a face that is said to be made neutral by a partly filled plane, or with a warning of a field, did no better than predicting no change, and those with a gap of over 6 eV were about 1.2 eV off. The work and the dipole are unchecked. About a fifth of the library was added after this comparison: most of its magnets, ordered alloys and semimetals, every crystal of over 24 atoms, and those with Pr, Nd or a noble gas.", "properties": {"valence offset": {"bar": "missed, with a mean error in a change of 0.92 eV, against a bar of 0.35 and 1.76 for predicting no change", "least_change_taken_as_resolved": "0.95 eV"}, "conduction offset": {"bar": "missed, with a mean error in a change of 0.70 eV, against a bar of 0.35 and 1.42 for predicting no change", "least_change_taken_as_resolved": "0.95 eV"}}}, "known_limit": "Where our DFT code holds a lanthanide's 4f shell in the core, it uses pslibrary's PAW files with an added f projector. That projector was set by agreement with VASP, so a repeat in VASP isn't wholly independent.", "warnings": ["The 4f electrons of Er are held in the core, as for a trivalent atom, by pslibrary's PAW files with an added f projector that was set by agreement with VASP.", "Nothing tests how far the two crystals would react in time, or whether this interface could be grown. Other faces, endings or oxygen contents can give very different values."], "caution": "Some of these results are doubtful; see the notes after them.", "substrate": {"formula": "BaTiO3", "space_group": "R3m", "lattice_lengths_A": [5.654, 5.654, 6.944], "face": "(11-20)", "cells_in_the_ending": 1, "outer_planes_before_relaxing": "O, BaTiO at 1.4 Å, O₂ at 2.8 Å (the cut goes through a plane of O₂, and leaves it partly filled, with O)", "on_the_relaxed_bare_face": "each element's outermost atom lies at a depth of 0.0 Å for O, 1.0 Å for Ba and 1.2 Å for Ti", "hse06_gap_eV": 3.67, "r2scan_rvv10_gap_without_spin_orbit_coupling_eV": 2.6, "spin_orbit_coupling_included": true, "bare_ionisation_energy_eV": 7.02, "bare_electron_affinity_eV": 3.35}, "film": {"formula": "RbErS2", "space_group": "R-3m", "lattice_lengths_A": [3.999, 3.999, 22.825], "face": "(10-14)", "cells_in_the_ending": 1, "outer_planes_before_relaxing": "RbErS, S at 0.5 Å, RbErS at 3.1 Å", "on_the_relaxed_bare_face": "each element's outermost atom lies at a depth of 0.0 Å for Rb, 0.2 Å for S and 0.7 Å for Er", "note": "The lattice lengths are the unstrained crystal's, and the bare levels the strained film's.", "hse06_gap_eV": 3.16, "r2scan_rvv10_gap_without_spin_orbit_coupling_eV": 2.63, "spin_orbit_coupling_included": true, "bare_ionisation_energy_eV": 4.86, "bare_electron_affinity_eV": 1.69}, "fit": "2 cells of RbErS₂(10-14) on 3 of BaTiO₃(11-20), with [1-210] along [1-10-1], in 68.0 Å² and 161 atoms; the film is strained by +0.1% and −4.5% in the plane and +1.3% along its normal", "values": {"valence_offset_eV": 2.2, "conduction_offset_eV": 1.69, "work_of_separation_J_per_m2": 0.97, "shortest_distance_across_A": 2.17, "interface_dipole_eV": 0.04, "alignment": "staggered (type II), with the lower conduction edge in BaTiO₃ and the higher valence edge in RbErS₂"}, "standard_errors": {}, "definitions": {"valence_offset_eV": "The film's valence edge less the substrate's.", "conduction_offset_eV": "The film's conduction edge less the substrate's.", "work_of_separation_J_per_m2": "The energy to part the interface into two relaxed slabs, with the film still strained.", "shortest_distance_across_A": "The shortest distance between an atom of the substrate and one of the film.", "interface_dipole_eV": "How far joining raises the film's levels against the substrate's, from where a common vacuum level puts them."}, "search": ["the learned potential PET-MAD, with D3's dispersion, relaxed 32 placings, and has a work of separation of 0.83 J/m² for this one", "BaTiO₃ ends, before relaxing and in one cell of its face, in O, BaTiO at 1.4 Å, O₂ at 2.8 Å (the cut goes through a plane of O₂, and leaves it partly filled, with O)", "RbErS₂ ends, before relaxing and in one cell of its face, in RbErS, S at 0.5 Å, RbErS at 3.1 Å", "the potential has no spin, and was given Y in place of Er"], "other_endings": [], "bonding": "shortest distance across 2.17 Å (Er–O, the film's atom first); contacts within 1.17 times their covalent radii and 0.7 Å of both atoms' shortest: Er–O 2.9 per nm² at 2.17–2.28 Å, Rb–O 1.5 per nm² at 2.64 Å, S–Ba 4.4 per nm² at 3.08–3.26 Å", "structure": {"cell_A": [[4.002, 0.0, 0.0], [0.046, 16.993, 0.0], [0.0, 0.0, 53.76]], "symbols": "O Ba Ti O O O Ba Ti O O O Ba Ti O O O Ba Ti O O O Ba Ti O O O Ba Ti O O O Ba Ti O O O Ba Ti O O O Ba Ti O O O Ba Ti O O O Ba Ti O O O Ba Ti O O O Ba Ti O O O Ba Ti O O O Ba Ti O O O Ba Ti O O O Ba Ti O O O Ba Ti O O O Ba Ti O O O Ba Ti O O O Ba Ti O O S Rb Er S S Rb Er S S Rb Er S S Rb Er S S Rb Er S S Rb Er S S Rb Er S S Rb Er S S Rb Er S S Rb Er S S Rb Er S S Rb Er S S Rb Er S S Rb Er S", "substrate_atoms": 105, "positions_from_the_learned_potential_A": [[1.98, 4.23, 6.73], [4.0, 5.64, 7.76], [2.0, 3.03, 7.99], [3.96, 2.67, 7.91], [1.97, 4.16, 9.4], [1.96, 1.24, 9.25], [4.01, 2.82, 10.76], [2.06, 0.08, 10.71], [3.94, 5.61, 10.71], [1.96, 1.34, 12.13], [1.97, 4.17, 12.16], [4.01, 5.66, 13.56], [2.05, 2.89, 13.56], [3.94, 2.77, 13.56], [1.97, 4.17, 14.95], [1.96, 1.34, 14.99], [4.01, 2.83, 16.38], [2.04, 0.05, 16.38], [3.95, 5.6, 16.38], [1.96, 1.34, 17.78], [1.97, 4.17, 17.82], [4.01, 5.66, 19.21], [2.05, 2.89, 19.21], [3.94, 2.77, 19.21], [1.97, 4.15, 20.63], [1.96, 1.35, 20.74], [0.01, 2.8, 22.07], [2.06, 0.09, 22.14], [3.94, 5.56, 22.07], [1.94, 1.22, 23.65], [1.99, 4.1, 23.5], [4.0, 5.69, 24.97], [2.06, 3.0, 24.91], [3.91, 2.59, 25.06], [1.95, 4.25, 26.22], [1.99, 9.9, 6.73], [4.01, 11.31, 7.76], [2.02, 8.7, 7.99], [3.98, 8.33, 7.91], [1.99, 9.82, 9.4], [1.97, 6.91, 9.25], [4.02, 8.49, 10.76], [2.07, 5.74, 10.71], [3.96, 11.28, 10.71], [1.98, 7.0, 12.13], [1.98, 9.83, 12.16], [4.03, 11.33, 13.56], [2.06, 8.55, 13.56], [3.96, 8.44, 13.56], [1.98, 9.83, 14.95], [1.98, 7.0, 14.99], [4.02, 8.49, 16.38], [2.05, 5.72, 16.38], [3.96, 11.27, 16.38], [1.98, 7.0, 17.78], [1.98, 9.83, 17.82], [4.03, 11.33, 19.21], [2.06, 8.55, 19.21], [3.96, 8.44, 19.21], [1.98, 9.83, 20.58], [1.98, 6.99, 20.69], [0.02, 8.47, 22.0], [2.07, 5.72, 22.05], [3.94, 11.26, 22.02], [1.97, 6.88, 23.52], [1.98, 9.77, 23.3], [4.02, 11.3, 25.2], [2.06, 8.67, 24.72], [3.96, 8.4, 24.72], [1.99, 9.89, 25.98], [2.01, 15.56, 6.73], [4.03, 16.97, 7.76], [2.04, 14.36, 7.99], [3.99, 14.0, 7.91], [2.0, 15.49, 9.4], [1.99, 12.57, 9.25], [4.04, 14.15, 10.76], [2.09, 11.41, 10.71], [3.97, 16.94, 10.71], [1.99, 12.67, 12.13], [2.0, 15.5, 12.16], [4.04, 16.99, 13.56], [2.08, 14.22, 13.56], [3.97, 14.1, 13.56], [2.0, 15.5, 14.95], [1.99, 12.67, 14.99], [4.04, 14.16, 16.38], [2.07, 11.38, 16.38], [3.98, 16.93, 16.38], [1.99, 12.67, 17.78], [2.0, 15.5, 17.82], [4.04, 16.99, 19.21], [2.08, 14.22, 19.21], [3.97, 14.1, 19.21], [2.0, 15.49, 20.61], [1.99, 12.67, 20.68], [0.04, 14.14, 21.92], [2.11, 11.33, 22.03], [3.96, 16.94, 22.12], [1.95, 12.46, 23.55], [1.98, 15.52, 23.46], [0.05, 16.72, 25.09], [2.09, 14.09, 24.57], [3.95, 13.96, 24.58], [1.93, 14.69, 26.23], [3.97, 10.52, 46.86], [1.98, 16.51, 47.03], [1.97, 12.2, 46.36], [3.97, 14.08, 46.33], [1.97, 12.22, 43.72], [3.94, 1.26, 43.61], [3.97, 14.08, 43.55], [1.97, 15.87, 43.29], [3.97, 13.91, 40.79], [1.96, 11.52, 40.52], [1.98, 15.77, 40.51], [3.93, 0.62, 40.24], [1.98, 15.63, 37.79], [3.97, 13.23, 37.52], [3.93, 0.49, 37.51], [1.96, 10.83, 37.24], [3.94, 0.35, 34.79], [1.97, 14.95, 34.52], [1.96, 10.7, 34.51], [3.96, 12.55, 34.24], [1.96, 10.55, 31.76], [3.98, 16.62, 31.52], [3.96, 12.39, 31.38], [1.96, 14.18, 31.2], [3.96, 12.29, 28.55], [1.96, 9.62, 28.59], [1.96, 14.25, 28.37], [3.96, 16.06, 28.32], [3.95, 2.02, 46.86], [1.96, 8.01, 47.03], [1.95, 3.71, 46.36], [3.95, 5.59, 46.33], [1.95, 3.72, 43.72], [3.96, 9.76, 43.61], [3.95, 5.59, 43.55], [1.95, 7.38, 43.29], [3.95, 5.42, 40.79], [1.94, 3.02, 40.52], [1.95, 7.27, 40.51], [3.96, 9.12, 40.24], [1.95, 7.13, 37.79], [3.95, 4.73, 37.52], [3.96, 8.98, 37.51], [1.94, 2.34, 37.24], [3.96, 8.85, 34.79], [1.95, 6.45, 34.52], [1.94, 2.2, 34.51], [3.94, 4.05, 34.24], [1.94, 2.06, 31.82], [3.96, 8.1, 31.42], [3.94, 3.9, 31.5], [1.94, 5.72, 31.16], [3.94, 3.63, 28.88], [1.93, 1.4, 28.51], [1.95, 5.31, 28.34], [3.95, 7.07, 27.81]], "relaxed_positions_A": [[1.98, 4.23, 6.73], [4.0, 5.64, 7.76], [2.0, 3.03, 7.99], [3.96, 2.67, 7.91], [1.97, 4.16, 9.4], [1.96, 1.24, 9.25], [4.01, 2.82, 10.76], [2.06, 0.08, 10.71], [3.94, 5.61, 10.71], [1.96, 1.34, 12.13], [1.97, 4.17, 12.16], [4.01, 5.66, 13.56], [2.05, 2.89, 13.56], [3.94, 2.77, 13.56], [1.97, 4.17, 14.95], [1.96, 1.34, 14.99], [4.01, 2.83, 16.38], [2.04, 0.05, 16.38], [3.95, 5.6, 16.38], [1.96, 1.34, 17.78], [1.97, 4.17, 17.82], [4.01, 5.66, 19.21], [2.05, 2.89, 19.21], [3.94, 2.77, 19.21], [1.97, 4.17, 20.59], [1.95, 1.35, 20.7], [0.0, 2.83, 22.03], [2.04, 0.07, 22.12], [3.94, 5.61, 22.03], [1.94, 1.32, 23.57], [1.97, 4.19, 23.44], [4.0, 5.73, 24.99], [2.04, 3.05, 24.82], [3.92, 2.7, 24.9], [1.95, 4.25, 26.17], [1.99, 9.9, 6.73], [4.01, 11.31, 7.76], [2.02, 8.7, 7.99], [3.98, 8.33, 7.91], [1.99, 9.82, 9.4], [1.97, 6.91, 9.25], [4.02, 8.49, 10.76], [2.07, 5.74, 10.71], [3.96, 11.28, 10.71], [1.98, 7.0, 12.13], [1.98, 9.83, 12.16], [4.03, 11.33, 13.56], [2.06, 8.55, 13.56], [3.96, 8.44, 13.56], [1.98, 9.83, 14.95], [1.98, 7.0, 14.99], [4.02, 8.49, 16.38], [2.05, 5.72, 16.38], [3.96, 11.27, 16.38], [1.98, 7.0, 17.78], [1.98, 9.83, 17.82], [4.03, 11.33, 19.21], [2.06, 8.55, 19.21], [3.96, 8.44, 19.21], [1.99, 9.86, 20.58], [1.98, 7.03, 20.65], [0.03, 8.5, 22.02], [2.07, 5.76, 22.05], [3.94, 11.3, 21.97], [1.97, 6.94, 23.48], [1.98, 9.89, 23.32], [4.02, 11.4, 25.52], [2.05, 8.73, 24.71], [3.97, 8.43, 24.71], [1.99, 9.81, 26.06], [2.01, 15.56, 6.73], [4.03, 16.97, 7.76], [2.04, 14.36, 7.99], [3.99, 14.0, 7.91], [2.0, 15.49, 9.4], [1.99, 12.57, 9.25], [4.04, 14.15, 10.76], [2.09, 11.41, 10.71], [3.97, 16.94, 10.71], [1.99, 12.67, 12.13], [2.0, 15.5, 12.16], [4.04, 16.99, 13.56], [2.08, 14.22, 13.56], [3.97, 14.1, 13.56], [2.0, 15.5, 14.95], [1.99, 12.67, 14.99], [4.04, 14.16, 16.38], [2.07, 11.38, 16.38], [3.98, 16.93, 16.38], [1.99, 12.67, 17.78], [2.0, 15.5, 17.82], [4.04, 16.99, 19.21], [2.08, 14.22, 19.21], [3.97, 14.1, 19.21], [2.0, 15.5, 20.63], [1.99, 12.69, 20.62], [0.04, 14.16, 21.98], [2.13, 11.35, 21.99], [3.96, 16.96, 22.08], [1.98, 12.67, 23.41], [1.97, 15.64, 23.59], [0.01, 16.91, 24.88], [2.1, 13.99, 24.66], [3.95, 14.17, 24.66], [1.97, 13.12, 26.24], [3.97, 10.2, 46.79], [1.98, 16.19, 46.96], [1.97, 11.88, 46.29], [3.97, 13.76, 46.26], [1.97, 11.9, 43.65], [3.94, 0.94, 43.54], [3.97, 13.76, 43.48], [1.97, 15.56, 43.22], [3.97, 13.59, 40.72], [1.96, 11.2, 40.45], [1.97, 15.45, 40.44], [3.93, 0.3, 40.17], [1.98, 15.31, 37.72], [3.97, 12.91, 37.45], [3.93, 0.17, 37.44], [1.96, 10.51, 37.17], [3.94, 0.03, 34.72], [1.97, 14.63, 34.45], [1.96, 10.38, 34.44], [3.96, 12.23, 34.17], [1.96, 10.26, 31.74], [3.98, 16.29, 31.46], [3.96, 12.07, 31.43], [1.97, 13.87, 31.1], [3.97, 11.87, 28.7], [1.95, 9.22, 28.64], [1.96, 13.7, 28.33], [3.97, 15.52, 27.83], [3.94, 1.7, 46.79], [1.95, 7.69, 46.96], [1.95, 3.39, 46.29], [3.95, 5.27, 46.26], [1.95, 3.4, 43.65], [3.96, 9.44, 43.54], [3.95, 5.27, 43.48], [1.95, 7.06, 43.22], [3.95, 5.1, 40.72], [1.94, 2.7, 40.45], [1.95, 6.95, 40.44], [3.95, 8.8, 40.17], [1.95, 6.81, 37.72], [3.94, 4.41, 37.45], [3.96, 8.66, 37.44], [1.94, 2.02, 37.17], [3.96, 8.53, 34.72], [1.95, 6.13, 34.45], [1.94, 1.88, 34.44], [3.94, 3.73, 34.17], [1.94, 1.74, 31.77], [3.95, 7.77, 31.41], [3.94, 3.55, 31.45], [1.94, 5.33, 31.09], [3.94, 3.19, 28.78], [1.93, 0.83, 28.71], [1.95, 4.94, 28.34], [3.95, 6.72, 27.9]], "largest_force_eV_per_A": 0.065}, "notes_on_the_results": {"warnings": ["BaTiO₃'s bare levels, and so the dipole, are those of its partly filled plane, and may be far from a real surface's. So may the line-up, where the crystals hardly bond.", "In the slab of RbErS₂, the elements' potentials have shifted from the bulk's by amounts that differ by 0.50 eV, and their mean places its edges.", "The joined cell has rearranged, moving an atom of O in BaTiO₃ by 2.4 Å, and another search could end elsewhere."]}, "run_times": ["structure search with the learned potential PET-MAD and D3 (161 atoms): 359 s on 16 vCPUs (AMD EPYC).", "r²SCAN+rVV10 potentials and edges of a bulk crystal in our DFT code, 2 runs (4 to 5 atoms): 8 to 11 s each on 16 vCPUs (Intel Xeon).", "HSE06 band edges of a bulk crystal in our DFT code (5 atoms): 6 s on 16 vCPUs (AMD EPYC).", "HSE06 band edges of a bulk crystal in our DFT code (4 atoms): 19 s on 16 vCPUs (AMD EPYC).", "r²SCAN+rVV10 relaxation of a slab in our DFT code, 3 runs (56 to 161 atoms): 91 to 1,449 s each on 16 vCPUs (AMD EPYC).", "r²SCAN+rVV10 single point of a slab in our DFT code, 3 runs (56 to 161 atoms): 56 to 307 s each on 16 vCPUs (AMD EPYC)."]}